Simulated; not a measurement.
{"formula": "V6Zn7", "space_group": "R-3m", "property": "magnetic ground state among collinear orders", "method": {"name": "r²SCAN", "program": "dft", "known_error": "On metals of V to Ni other than oxides and halides in our tests, it told rightly whether a magnet has a net moment or is an antiferromagnet in 82 of 96, made strong magnets' net moments 14% too large on average, and gave moments to 13 of 22 that have no magnetic order. Its competing phases and elements may have used any of our builds. Put on one zero, their energies agreed within 0.13 meV per atom in nine of ten, but about one magnetic run in fifty ended in another state."}, "notes": ["The moments are spins alone, and a site's is that within a sphere whose radius is about 0.4 of its atom's shortest bond.", "A label such as V1 counts that element's sites, in the structure's order.", "Plain r²SCAN's moments in the antiferromagnetic metals that we tested were about right where the measured ones are large, but 1 to 2 μB too high where those are about 2 μB or less. Plain r²SCAN also gives moments, small or large, to many metals that have no magnetic order.", "r²SCAN's large moments on V made several metals' volumes over 5% too large in our tests."], "caution": "Some of these results are doubtful; see the notes after them.", "values": {"magnetic_order": "antiferromagnetic", "kind_of_order_is_decided_in_this_method": true, "net_moment_μB_per_formula_unit": 0.0, "site_moments_μB": {"V1": [1.3, -1.3], "V2": [2.16, -2.16], "V3": [0.85, -0.85]}, "list_of_orders": [{"order": "the ground state's order (spins opposed in none of the V3–V3 pairs at 2.16 Å, all of the V2–V3 pairs at 2.69 Å, none of the V1–V1 pairs at 2.81 Å and all of the V2–V2 pairs at 3.05 Å)", "energy_meV_per_magnetic_atom": -64}, {"order": "spins opposed in all of the V3–V3 pairs at 2.16 Å, all of the V2–V3 pairs at 2.69 Å, all of the V1–V1 pairs at 2.81 Å and all of the V2–V2 pairs at 3.05 Å", "energy_meV_per_magnetic_atom": -60}, {"order": "spins opposed in all of the V3–V3 pairs at 2.16 Å, all of the V2–V3 pairs at 2.69 Å, all of the V1–V1 pairs at 2.81 Å and none of the V2–V2 pairs at 3.05 Å", "energy_meV_per_magnetic_atom": -21}, {"order": "spins opposed in none of the V3–V3 pairs at 2.16 Å, all of the V2–V3 pairs at 2.69 Å, none of the V1–V1 pairs at 2.81 Å and none of the V2–V2 pairs at 3.05 Å", "energy_meV_per_magnetic_atom": 0}]}, "structure": {"cell": {"a": 4.883, "c": 25.958}, "sites": [["V", "6c", 0, 0, 0.1661], ["V", "6c", 0, 0, 0.3533], ["V", "6c", 0, 0, 0.4592], ["Zn", "3a", 0, 0, 0], ["Zn", "18h", 0.1643, 0.8357, 0.7445]], "relaxed_in": "r²SCAN", "starting_structure": "a guess, made by putting other elements into another crystal's structure, and relaxing or resizing it with learned potentials"}, "ground_state": {"method": "r²SCAN", "program": "dft", "energy_above_hull_meV_per_atom": 43}, "notes_on_the_results": {"notes": ["By their coarse meshes of k-points, the list's energies can be several meV off.", "Spins are parallel out to 2.12 Å, and opposed in all of the V2–V3 pairs at 2.75 Å and in none of the V1–V1 pairs at 2.82 Å. The spins form alternating (001) layers, 1.0 to 2.8 Å apart.", "This is the lowest state found from 43 collinear starts. The list's distances and energies, per V, are from rougher runs with fewer k-points, on the structure relaxed from parallel spins. With the two compared states relaxed and with the full k-points, this state lies 73 meV per V below the state that parallel spins led to. Some spins of a parallel start turned over by themselves, so there is no relaxed parallel state to compare with. The list leaves out further states, from −13.8 up."]}}